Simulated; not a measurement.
{"formula": "Ti3CuAl2N", "space_group": "Fd-3m", "property": "Bader charges", "method": {"name": "r²SCAN, with Bader's analysis of the density", "program": "our DFT code", "known_error": "In our tests on over 100 crystals, our DFT code's and VASP's mean charges of an element differed by 0.01 e in the median, and by about 0.3 e at most, in perchlorates, where our DFT code's match a calculation with all the electrons."}, "notes": ["A Bader charge is not an oxidation state: in a salt it's usually smaller, and in an alloy it also counts how the atoms share the space.", "Our own script averages the atoms' charges, and gives any maximum of the density on a bond between two like atoms of a non-metal or metalloid to those atoms.", "Electrons between the atoms, as in an electride, count as an atom's unless the density has a maximum there."], "values": {"mean_charges_e": {"Ti": 1.26, "Cu": -2.78, "Al": 0.46, "N": -1.92}, "mean_basin_volumes_Å3": {"Ti": 10.8, "Cu": 23.6, "Al": 12.4, "N": 11.8}}, "structure": {"origin_choice": 2, "cell": {"a": 11.407}, "sites": [["Ti", "48f", 0.4443, 0.125, 0.125], ["Cu", "16c", 0, 0, 0], ["Al", "32e", 0.2084, 0.2084, 0.2084], ["N", "16d", 0.5, 0.5, 0.5]], "relaxed_in": "r²SCAN", "starting_structure": "a guess, made by putting other elements into another crystal's structure, and relaxing or resizing it with learned potentials"}, "ground_state": {"method": "r²SCAN", "program": "our DFT code", "energy_above_hull_meV_per_atom": 0, "magnetic_order": "none"}, "run_times": {"this_property": ["Our DFT code, r²SCAN single point with Bader charges (28 atoms, 6×6×6 k-mesh): 70 s on 4 vCPUs (AMD EPYC)."]}}